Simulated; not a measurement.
{"formula": "Ac(CN2)F", "space_group": "Cmcm", "property": "orbital make-up of the electronic states", "method": {"name": "r²SCAN, with Löwdin's projections of the states", "program": "our DFT code", "known_error": "In our tests on 61 crystals, our DFT code and VASP agreed within 0.05 eV on a centre and 1 point on a share nine times in ten, but another choice of orbitals often changes a share by 10 to 60% of itself, and typically moves a centre by 0.1 eV, or by 0.3 for an early metal's d and 0.7 for a metal's p."}, "notes": ["Our DFT code projects the states on free atoms' orbitals, made orthogonal by Löwdin's method, and our own script averages over energy, so counts and shares are approximate.", "A shell's centre is the mean energy of the middle 80% of its filled states, over all its element's atoms, and its marks are the means around their 10% and 90% points. Its count includes its share of the bonds, so a formally empty shell has one too.", "What a shell has below the lowest energy that is counted, as in the 2s bands of N, O and F, is left out, so its count can be short.", "Energies are from the valence-band top, and states are counted down to −12 eV. A shell may have gaps between its marks, so its centre is a mean and needn't be a level. Weight in a distant band can pull a mark far out, and the centre too.", "The shares of the highest filled and the lowest empty state are means over any states that are degenerate with them. Those within 0.3 eV can differ, since a flatter band nearby can outweigh that state.", "The rest of the states lies in shells that aren't named, such as most elements' outer s, or in no orbital, as between the atoms. Most metals' empty p shells aren't projected on, so their neighbours' counts and shares take in part of that weight.", "The d shell of Ac is wide enough to take in part of the neighbours' states, so its weight in the filled states can be too high.", "The f shell of Ac is empty in the free atom, so its count is mixed in from other states, and its weight in the filled states depends much on the projection.", "r²SCAN puts the empty f levels of Ac too low, so their share of the lowest empty states can be too high.", "The values leave out spin–orbit coupling.", "The remaining notes are on the crystal's structure and ground state.", "The gap in r²SCAN is typically 20 to 30% too narrow, by our tests."], "values": {"filled_shells": {"Ac 6d": {"electrons_per_atom": 1.0, "centre_eV": -4.08, "lower_mark_eV": -6.0, "upper_mark_eV": -1.0}, "Ac 5f": {"electrons_per_atom": 0.4, "centre_eV": -3.56, "lower_mark_eV": -5.7, "upper_mark_eV": -0.9}, "C 2p": {"electrons_per_atom": 1.9, "centre_eV": -4.97, "lower_mark_eV": -5.7, "upper_mark_eV": -3.8}, "N 2p": {"electrons_per_atom": 3.7, "centre_eV": -3.18, "lower_mark_eV": -5.8, "upper_mark_eV": -0.7}, "F 2p": {"electrons_per_atom": 5.5, "centre_eV": -3.85, "lower_mark_eV": -4.9, "upper_mark_eV": -3.3}}, "shares_within_0.3_eV_of_the_valence_band_top_percent": {"N 2p": 91, "Ac 6d": 2, "Ac 5f": 1, "F 2p": 1, "the rest": 4}, "shares_within_0.3_eV_of_the_conduction_band_bottom_percent": {"Ac 6d": 46, "C 2p": 33, "N 2p": 10, "Ac 5f": 7, "F 2p": 1, "the rest": 3}, "shares_of_the_highest_filled_state_percent": {"N 2p": 93, "Ac 6d": 1, "Ac 5f": 1, "F 2p": 1, "the rest": 4}, "shares_of_the_lowest_empty_state_percent": {"Ac 6d": 47, "C 2p": 35, "N 2p": 9, "Ac 5f": 6, "F 2p": 1, "the rest": 2}}, "structure": {"cell": {"a": 4.057, "b": 8.829, "c": 8.087}, "sites": [["Ac", "4c", 0, 0.2792, 0.25], ["C", "4a", 0, 0, 0], ["N", "8f", 0, 0.13, 0.5523], ["F", "4c", 0, 0.5803, 0.25]], "relaxed_in": "r²SCAN", "starting_structure": "a guess, made by putting other elements into another crystal's structure, and relaxing or resizing it with learned potentials"}, "ground_state": {"method": "r²SCAN", "program": "our DFT code", "energy_above_hull_meV_per_atom": 0, "magnetic_order": "none"}, "run_times": {"this_property": ["Our DFT code, r²SCAN single point with density of states (10 atoms, 147 k-points, 1,575-point k-mesh for the density of states): 8 s on 16 vCPUs (AMD EPYC)."]}}